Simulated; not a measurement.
{"material": "amorphous Ge₂₉Sb₉S₆₂", "family": "chalcogenide glasses", "design": {"Ge": 29, "As": 0, "Sb": 9, "Si": 0, "Ga": 0, "chalcogens": {"S": 100}}, "nominal_atomic_percent": {"Ge": 29, "Sb": 9, "S": 62.0}, "method": "One small cell of this glass, which a learned potential quenched from the melt. r²SCAN-D3 in the DFT code relaxed the atoms without spin, in a cell whose volume the potential had set, and HSE06 was run on the result. A gap lies between a cell's highest filled and lowest empty levels at Γ. The gap without tail states leaves about four orbitals per hundred atoms out of each band. The formation energy is from the elements' crystals, with no correction. The quench is many orders of magnitude faster than any real melt's, and the glass has no hydrogen or pores, so a deposited film may be denser or lighter. This composition may crystallise or unmix when it is really melted. In tests r²SCAN-D3 lowered the potential's resting cells by 20 to 75 meV/atom, so the potential's structures are approximate.", "check_against_measurements": "None of these values has been checked against measurements.", "atoms_in_the_cell": {"Ge": 23, "S": 50, "Sb": 8}, "shows_crystalline_order": false, "formation_energy_ev_per_atom": -0.267, "r2scan_gap_ev": 1.784, "r2scan_gap_without_tail_states_ev": 2.273, "hse06_gap_ev": 2.275, "hse06_gap_without_tail_states_ev": 2.827, "relaxation": {"converged": true, "steps": 15, "energy_change_ev": -2.848, "largest_force_left_ev_per_angstrom": 0.054}, "structure_from_the_learned_potential": {"cubic_cell_side_angstrom": 13.142, "positions_angstrom": {"Ge": [[11.105, 6.394, 2.759], [2.731, 3.422, 9.179], [12.519, 11.451, 8.455], [13.002, 7.293, 12.908], [10.912, 10.36, 3.126], [4.739, 11.187, 1.492], [1.093, 5.348, 0.764], [5.816, 9.458, 11.693], [1.145, 0.113, 3.227], [7.634, 5.282, 3.896], [1.607, 0.151, 8.659], [4.482, 0.979, 1.986], [7.985, 6.333, 12.199], [11.793, 2.45, 10.862], [8.994, 2.392, 5.125], [9.319, 8.184, 5.089], [8.568, 2.473, 8.429], [0.105, 5.657, 9.512], [3.363, 11.617, 5.436], [11.981, 3.198, 1.313], [1.159, 10.216, 1.569], [2.261, 5.748, 6.843], [10.784, 0.182, 3.157]], "S": [[10.665, 3.802, 5.538], [11.048, 7.614, 0.871], [1.101, 11.925, 4.962], [9.335, 5.037, 2.441], [5.936, 0.251, 10.037], [7.832, 6.616, 5.689], [10.726, 11.846, 4.803], [2.128, 3.522, 7.026], [6.051, 6.158, 2.614], [12.532, 9.885, 6.902], [4.011, 10.437, 10.857], [8.94, 6.84, 10.083], [0.365, 6.677, 7.552], [7.373, 10.068, 10.139], [5.731, 12.549, 2.996], [2.903, 9.745, 6.755], [8.992, 1.474, 3.077], [0.963, 9.27, 12.714], [4.068, 6.64, 7.79], [0.88, 3.173, 0.226], [4.043, 12.86, 0.177], [9.528, 1.55, 10.307], [11.304, 7.204, 4.87], [2.032, 5.132, 10.458], [2.82, 1.584, 3.372], [10.731, 10.882, 9.624], [6.385, 9.893, 0.658], [2.043, 1.605, 10.292], [4.923, 3.623, 9.424], [3.352, 0.137, 7.296], [6.989, 3.409, 4.984], [2.52, 6.544, 4.772], [5.477, 2.85, 1.351], [9.144, 0.95, 6.824], [8.992, 9.145, 3.106], [12.992, 5.104, 2.776], [12.943, 9.352, 3.125], [8.977, 9.604, 6.772], [12.181, 7.105, 10.806], [12.707, 0.435, 7.77], [3.212, 9.812, 2.43], [1.262, 11.329, 9.646], [10.683, 11.85, 1.467], [10.784, 4.172, 12.234], [5.732, 7.219, 11.316], [11.987, 3.852, 8.872], [0.887, 12.398, 1.192], [7.224, 4.256, 11.481], [3.246, 5.877, 0.994], [12.545, 1.539, 3.551]], "Sb": [[5.268, 11.327, 8.922], [10.771, 8.8, 8.27], [5.886, 1.796, 8.143], [8.776, 2.754, 12.51], [9.855, 4.791, 7.662], [4.29, 8.014, 5.738], [4.236, 4.489, 2.784], [6.93, 7.743, 9.098]]}}, "structure_relaxed_by_dft": {"cubic_cell_side_angstrom": 13.142, "positions_angstrom": {"Ge": [[10.963, 6.464, 2.767], [2.946, 3.595, 9.208], [12.343, 11.829, 8.861], [12.929, 7.187, 12.859], [10.982, 10.151, 3.238], [4.674, 11.062, 1.359], [1.007, 5.209, 0.683], [5.64, 9.471, 11.433], [1.182, 13.009, 3.337], [7.617, 5.092, 3.695], [1.6, 0.275, 9.023], [4.441, 0.78, 1.869], [7.835, 6.73, 11.881], [11.74, 2.624, 10.809], [9.064, 2.308, 5.124], [9.28, 8.142, 5.392], [8.605, 2.758, 8.346], [0.307, 5.825, 9.443], [3.457, 11.525, 5.485], [11.936, 3.038, 1.168], [1.149, 9.946, 1.742], [2.476, 5.726, 6.682], [10.838, 13.053, 3.321]], "S": [[10.73, 3.755, 5.345], [10.971, 7.522, 0.625], [1.193, 11.699, 5.058], [9.174, 4.87, 2.164], [6.136, 0.453, 9.989], [7.897, 6.375, 5.573], [10.911, 11.572, 4.96], [2.238, 3.531, 7.084], [5.862, 6.004, 2.681], [12.696, 10.17, 7.452], [3.935, 10.574, 10.575], [8.638, 6.62, 9.581], [0.796, 6.887, 7.575], [7.402, 10.063, 10.181], [5.821, 12.371, 2.754], [3.189, 9.542, 6.735], [9.057, 1.207, 3.201], [1.126, 9.022, 12.866], [4.554, 6.329, 7.176], [0.848, 3.126, 0.002], [3.875, 12.69, 0.079], [9.462, 1.907, 10.293], [11.27, 7.627, 5.996], [2.182, 5.297, 10.465], [2.867, 1.344, 3.365], [10.346, 11.42, 9.59], [6.152, 9.671, 0.441], [2.318, 1.836, 10.392], [5.103, 3.936, 9.473], [3.321, 12.922, 7.648], [7.028, 3.266, 4.861], [2.41, 6.475, 4.591], [5.32, 2.681, 1.209], [9.032, 0.999, 6.906], [9.098, 8.918, 3.302], [12.831, 4.846, 2.511], [12.935, 8.979, 3.268], [8.57, 9.593, 6.952], [12.35, 7.292, 10.663], [12.853, 0.674, 7.907], [3.25, 9.776, 2.602], [0.838, 11.872, 10.402], [10.615, 11.627, 1.606], [10.817, 4.351, 12.278], [5.524, 7.292, 10.969], [12.132, 4.042, 8.86], [0.81, 12.096, 1.342], [7.031, 4.538, 11.995], [3.103, 5.876, 0.975], [12.588, 1.294, 3.518]], "Sb": [[5.293, 11.644, 8.775], [10.715, 9.131, 8.376], [5.998, 2.085, 8.153], [8.749, 3.065, 12.643], [10.077, 4.955, 7.398], [4.336, 7.962, 5.318], [4.057, 4.33, 2.659], [6.893, 8.035, 8.744]]}}, "run_times": ["a learned potential's quench at 0.5 K/ps in LAMMPS, 4 melts to a run, 4 runs (400 atoms): 6,860 to 7,978 s each on 4 vCPUs (AMD EPYC).", "a learned potential's quench of 6 small cells in LAMMPS (81 atoms): 274 s on 4 vCPUs (AMD EPYC).", "r²SCAN-D3 relaxation, 6 runs (78 to 81 atoms): 73 to 185 s each on 16 vCPUs (AMD EPYC, Intel Xeon).", "r²SCAN-D3 single point, 6 runs (78 to 81 atoms): 6 to 14 s each on 16 vCPUs (AMD EPYC, Intel Xeon).", "HSE06 single point, 6 runs (78 to 81 atoms): 16 to 42 s each on 16 vCPUs (AMD EPYC, Intel Xeon)."]}